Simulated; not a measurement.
{"property": "cleavage", "host": "BeTe", "host_structure": "zinc-blende", "plane": "(1 1 0)", "series": ["The cleavage of zinc-blende BeTe", "The cleavage of zinc-blende crystals on (1 1 0)"], "definition": "The work of separation is the energy to part the crystal at a cut, per unit area, and so is the sum of the two new faces' energies. The rigid one moves the two sides apart with no atom relaxed, and the traction is its slope with the opening. The cut is the one with the lowest relaxed work that was found in the plane's own cell, and the lowest work also counts any wider cell that was searched. Griffith's toughness is the stress intensity at which a sharp mode-I crack on this plane releases the lowest work, by anisotropic elasticity in plane strain. It is given as a range over the directions of the crack's front. It leaves out lattice trapping and plastic flow, so a ductile metal's real toughness is far higher. The z axis is the plane's normal, so a slab's upper face is (1 1 0).", "method": "r²SCAN in VASP 6.6.1 (a patched build), on 20 atoms that are 20.0 Å thick, in a cell of 4.00 × 5.66 Å, with about 12.5 Å of vacuum once they're apart. The learned potential PET-MAD ranked 2 cuts of the plane's own cell, and searched the lowest for other forms, in 34 relaxations from shakes and bursts of heat. It searched 3 doubled cells and the 2×2 one likewise, for reconstructions and stepped cuts, in 1349 more. r²SCAN then relaxed the starts that are listed, and every value and structure here is DFT's. No atom was added or removed, and a reconstruction of a longer period would be missed. Proposed forms in which a layer peels off were left out, since in a metastable crystal they begin another phase. So were clean faces on which the search's heat or hard shakes had put an atom on another element's site, or sunk one metal below another, which takes diffusion. The slab's middle, with 4 of its atoms, was held as in the crystal. The rest was relaxed on 20 k-points, and the energy is on 64 k-points, with Gaussian smearing of 0.1 eV and, where its faces differ, a dipole correction. A relaxation had that only if the slab has a gap and its two vacuum levels differ by over 1 eV. The closed cell has the same points in the plane, and its cut was opened by lengthening its third vector, with fewer points along that as it opens. All values are from plane waves to 600 eV and the PAW datasets Be and Te (but Te_GW in HSE06). Stresses were corrected for the basis's Pulay stress. Moments, parallel on each face, were tried on the atoms that lose bonds, in the rigid cut and in any low slab with a gap under 0.6 eV. A magnetic state is given if it's over 4 meV lower, so where moments are just setting in, a traction can be too high by a few per cent of the peak. PBEsol and r²SCAN+rVV10 repeated the key energies, and the traction at r²SCAN's peak, as single points on its structures, strained to their own lattices, but for r²SCAN+rVV10, which is on r²SCAN's. HSE06 repeated the relaxed work on the unstrained structures and 12 k-points, with r²SCAN's change to the finer mesh added. The other functionals had the starting moments of r²SCAN's magnetic states, and tried no others. Bader's charges are from critic2. Neighbours are listed out to 2.99 Å, or to 1.22 times the nearest one's distance if that is more, and gaps are those on the k-mesh. There is no spin–orbit coupling, zero-point motion or temperature.", "known_errors": "On the cases calculated so far, the main method missed its check against published measurements, most of them taken from abstracts or at second hand: Griffith's toughness was off by 31% (0.18 MPa√m) at the median of 37 measured planes of brittle crystals, and too low in 25, and the order was right in 92% of the pairs whose measurements differ by over 30%. The plane of lowest toughness was one that is seen to cleave most readily in 36 of 47 crystals. In a sample of planes, a finer k-mesh or a thicker slab moved the work by under 1%, but by 3% where a face reconstructs deeply. Single points in a second code, our DFT code, on the same structures gave most works within 2%, and all within about 4%. With dispersion a slab still attracts its images: twice the vacuum raised such functionals' works by up to 0.013 J/m², which is 3% of a layered crystal's. A harder search of the wider cells was then added wherever a wider form competes, except in metallic elements, but such a plane may have a still lower one. The traction is that of the cut of the lowest rigid work, and on the learned potential another cut's peak is over 10% lower in 4% of planes.", "rigid_work_of_separation_J_per_m2": {"r2SCAN": 1.674, "PBEsol": 1.779, "r2SCAN+rVV10": 1.926}, "relaxed_work_of_separation_J_per_m2": {"r2SCAN": 0.898, "PBEsol": 1.055, "r2SCAN+rVV10": 1.163, "HSE06": 0.895}, "agreement_on_the_lowest_work": "The methods span 0.268 J/m², or 27% of their mean size.", "peak_traction_GPa": {"r2SCAN": 11.7, "PBEsol": 12.5, "r2SCAN+rVV10": 12.3}, "agreement_on_the_traction": "The methods span 0.8 GPa, or 7% of their mean size.", "opening_at_the_peak_r2SCAN_ang": 0.6, "Griffith_toughness_r2SCAN_MPa_sqrt_m": [0.302, 0.321], "stiffness_along_the_normal_r2SCAN_GPa": 122, "cut": {"bonds_broken_in_the_cell": "2 Be–Te of 2.45 Å", "outermost_atoms": "1 Be + 1 Te on both faces", "gap_between_its_atomic_planes_ang": 2.0, "bonds_broken_per_nm2": 8.8, "rigid_work_per_broken_bond_r2SCAN_eV": 1.18}, "perfect_crystal_r2SCAN": {"space_group": "F-43m (216)", "conventional_cell_to_which_the_indices_refer": {"a_ang": 5.663}, "gap_eV": 2.38, "atoms": [{"element": "Be", "neighbours_ang": "4 Te at 2.452", "bader_charge_e": 1.53}, {"element": "Te", "neighbours_ang": "4 Be at 2.452", "bader_charge_e": -1.53}]}, "rigid_opening_r2SCAN": {"columns": ["opening_ang", "energy_J_per_m2", "traction_GPa", "gap_eV"], "rows": ["0 | 0.0 | 0.0 | 2.38", "0.15 | 0.05 | 6.15 | 2.36", "0.3 | 0.171 | 9.67 | 2.34", "0.45 | 0.331 | 11.3 | 2.31", "0.6 | 0.505 | 11.7 | 2.28", "0.8 | 0.733 | 10.9 | 2.24", "1.05 | 0.983 | 8.94 | 2.22", "1.4 | 1.243 | 5.92 | 2.22", "1.9 | 1.464 | 2.91 | 2.25", "2.6 | 1.594 | 1.1 | 2.16", "3.6 | 1.653 | 0.28 | 2.14", "apart | 1.674 | – | 2.13"]}, "starts_on_the_coarser_mesh_r2SCAN": [{"start": "the rigid cut", "work_J_per_m2": 0.9, "ended": "as the one given"}, {"start": "a shake of the best", "work_J_per_m2": 0.9}], "relaxed_slab_r2SCAN": {"slab_gap_eV": 2.07, "ionisation_energy_of_the_highest_filled_level_which_may_be_a_surface_state_eV": 5.47, "outermost_atoms_of_either_face": [{"element": "Te", "depth_ang": 0.0, "moved_outwards_ang": 0.15, "moved_sideways_ang": 0.09, "neighbours_ang": "2 Be at 2.378, 1 Be at 2.463", "bader_charge_e": -1.49}, {"element": "Be", "depth_ang": 0.63, "moved_outwards_ang": -0.48, "moved_sideways_ang": 0.39, "neighbours_ang": "3 Te at 2.378", "bader_charge_e": 1.53}, {"element": "Be", "depth_ang": 2.09, "moved_outwards_ang": 0.07, "moved_sideways_ang": 0.02, "neighbours_ang": "3 Te at 2.458, 1 Te at 2.480", "bader_charge_e": 1.52}, {"element": "Te", "depth_ang": 2.16, "moved_outwards_ang": -0.01, "moved_sideways_ang": 0.02, "neighbours_ang": "1 Be at 2.376, 2 Be at 2.455, 1 Be at 2.467", "bader_charge_e": -1.56}], "structure": {"cell_ang": [[4.004, 0.0, 0.0], [0.0, 5.663, 0.0], [0.0, 0.0, 30.5]], "atoms_ang": ["Be 2.002 3.217 6.729", "Te 0.000 -1.328 6.099", "Be 4.004 5.643 8.186", "Te 2.002 1.399 8.260", "Be 6.006 8.493 10.269", "Te 4.004 4.252 10.239", "Be 8.008 11.322 12.250", "Te 6.006 7.076 12.261", "Be 10.010 14.157 14.258", "Te 8.008 9.910 14.258", "Be 12.012 16.988 16.260", "Te 10.010 12.741 16.260", "Be 14.015 19.816 18.269", "Te 12.012 15.570 18.258", "Be 16.017 22.649 20.249", "Te 14.015 18.409 20.279", "Be 18.019 25.462 22.333", "Te 16.017 21.219 22.259", "Be 20.021 28.699 23.790", "Te 18.019 24.155 24.420"]}}, "run_times": ["r²SCAN relaxation of the crystal, in VASP (2 atoms): 111 s on 16 vCPUs (AMD EPYC).", "a search of cuts and their faces on the learned potential PET-MAD (20 atoms): 92 s on 16 vCPUs (AMD EPYC).", "r²SCAN relaxation of a slab, in VASP (20 atoms): 540 s on 16 vCPUs (Intel Xeon).", "r²SCAN relaxation of a slab, from a shake, in VASP (20 atoms): 286 s on 16 vCPUs (AMD EPYC).", "r²SCAN single point of the closed cell, in VASP, 2 runs (20 atoms): 37 to 200 s each on 16 vCPUs (AMD EPYC).", "r²SCAN single point of a slab, in VASP, 3 runs (20 atoms): 106 to 1,202 s each on 16 vCPUs (AMD EPYC).", "r²SCAN single point of a partly opened cut, in VASP, 10 runs (20 atoms): 114 to 298 s each on 16 vCPUs (AMD EPYC, Intel Xeon).", "PBEsol relaxation of the crystal, in VASP (2 atoms): 20 s on 16 vCPUs (Intel Xeon).", "PBEsol single point of the closed cell, in VASP (20 atoms): 82 s on 16 vCPUs (AMD EPYC).", "PBEsol single point of a slab, in VASP, 2 runs (20 atoms): 153 to 185 s each on 16 vCPUs (AMD EPYC).", "PBEsol single point of a partly opened cut, in VASP (20 atoms): 86 s on 16 vCPUs (Intel Xeon).", "r²SCAN+rVV10 single point of the closed cell, in VASP (20 atoms): 152 s on 16 vCPUs (AMD EPYC).", "r²SCAN+rVV10 single point of a slab, in VASP, 2 runs (20 atoms): 251 to 371 s each on 16 vCPUs (AMD EPYC, Intel Xeon).", "r²SCAN+rVV10 single point of a partly opened cut, in VASP (20 atoms): 291 s on 16 vCPUs (Intel Xeon).", "HSE06 single point of the closed cell, in VASP (20 atoms): 446 s on 32 vCPUs (AMD EPYC).", "HSE06 single point of a slab, in VASP (20 atoms): 755 s on 32 vCPUs (AMD EPYC).", "a search of faces in a wider cell on the learned potential PET-MAD, 4 runs (40 to 80 atoms): 629 to 3,505 s each on 16 vCPUs (AMD EPYC, Intel Xeon).", "r²SCAN phonons and stiffness of the unstrained crystal, in VASP (32 atoms): 1,080 s on 32 vCPUs (AMD EPYC)."]}